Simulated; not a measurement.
{"formula": "Fr3KF4", "space_group": "Cmmm", "property": "orbital make-up of the electronic states", "method": {"name": "r²SCAN, with Löwdin's projections of the states", "program": "our DFT code", "known_error": "In our tests on 61 crystals, our DFT code and VASP agreed within 0.05 eV on a centre and 1 point on a share nine times in ten, but another choice of orbitals often changes a share by 10 to 60% of itself, and typically moves a centre by 0.1 eV, or by 0.3 for an early metal's d and 0.7 for a metal's p."}, "notes": ["Our DFT code projects the states on free atoms' orbitals, made orthogonal by Löwdin's method, and our own script averages over energy, so counts and shares are approximate.", "A shell's centre is the mean energy of the middle 80% of its filled states, over all its element's atoms, and its marks are the means around their 10% and 90% points. Its count includes its share of the bonds, so a formally empty shell has one too.", "What a shell has below the lowest energy that is counted, as in the 2s bands of N, O and F, is left out, so its count can be short.", "Energies are from the valence-band top, and states are counted down to −12 eV, or −17 for K 3p. A shell may have gaps between its marks, so its centre is a mean and needn't be a level. Weight in a distant band can pull a mark far out, and the centre too.", "The shares of the highest filled and the lowest empty state are means over any states that are degenerate with them. Those within 0.3 eV can differ, since a flatter band nearby can outweigh that state.", "The values leave out spin–orbit coupling.", "The remaining notes are on the crystal's structure and ground state.", "Nearly all the compounds of Fr from which the hull is built are copies of like elements' compounds, so a missing competing phase is likelier than usual.", "The gap of a halide in r²SCAN is typically 25 to 35% too narrow, by our tests.", "With spin–orbit coupling a gap in r²SCAN is usually too narrow, so it needn't be nearer the real one than the gap without."], "caution": "Some of these results are doubtful; see the notes after them.", "structure": {"cell": {"a": 8.47, "b": 11.947, "c": 4.231}, "sites": [["Fr", "2a", 0, 0, 0], ["Fr", "4f", 0.25, 0.25, 0.5], ["K", "2b", 0.5, 0, 0], ["F", "4h", 0.2705, 0, 0.5], ["F", "4i", 0, 0.2665, 0]], "relaxed_in": "r²SCAN", "starting_structure": "a guess, made by putting other elements into another crystal's structure, with its cell estimated from like compounds, by learned potentials and a fit to DFT's volumes"}, "values": {"filled_shells": {"K 3p": {"electrons_per_atom": 6.0, "centre_eV": -10.9, "lower_mark_eV": -11.0, "upper_mark_eV": -10.8}, "F 2p": {"electrons_per_atom": 5.8, "centre_eV": -0.76, "lower_mark_eV": -1.5, "upper_mark_eV": -0.3}}, "shares_within_0.3_eV_of_the_valence_band_top_percent": {"F 2p": 87, "the rest": 13}, "shares_within_0.3_eV_of_the_conduction_band_bottom_percent": {"F 2p": 1, "the rest": 99}, "shares_of_the_highest_filled_state_percent": {"F 2p": 85, "the rest": 15}, "shares_of_the_lowest_empty_state_percent": {"F 2p": 1, "the rest": 99}}, "ground_state": {"method": "r²SCAN", "program": "our DFT code", "energy_above_hull_meV_per_atom": 36, "magnetic_order": "none"}, "notes_on_the_results": {"notes": ["The highest energy at which K 3p holds most of the states is −10.82 eV, and the next band begins 4.85 eV above that.", "The rest of the states lies in shells that aren't named, such as most elements' outer s, or in no orbital, as between the atoms. At the conduction-band bottom it is so large that the named shells are a poor description. Most metals' empty p shells aren't projected on, so their neighbours' counts and shares take in part of that weight."]}, "run_times": {"this_property": ["Our DFT code, r²SCAN single point with density of states (8 atoms, 96 k-points, 832-point k-mesh for the density of states): 20 s on 16 vCPUs (Intel Xeon)."]}}